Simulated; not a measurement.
{"material": "I4₁/amd TiO₂(112) on Fm-3m KF(100)", "family": "junctions of semiconductors and insulators", "design": {"substrate": "KF", "film": "TiO2 I4_1/amd", "fit": 1}, "method": "One abrupt interface between two stoichiometric slabs in vacuum, at 0 K, with the film strained to the substrate. Indices are on the axes of each space group's standard setting. Each crystal was relaxed beforehand in r²SCAN+rVV10 in VASP. The learned potential PET-MAD ranked its faces and endings, and with D3 chose the arrangement, and but for magnetic metals and some other magnets set the film's thinning and inner displacements and each slab's far face, which DFT holds as they are. r²SCAN+rVV10 in our DFT code (PAW, 480 eV, dipole correction) relaxed up to 6 Å on each side of the interface, and the same atoms of each slab alone, for up to three pairs of endings. The values are those of the pair with the highest work of separation less the cost of its two cuts, which is the potential's less what the bare slabs gain in DFT. Band edges are those of the unstrained bulk crystals in HSE06, plus any spin–orbit shift from r²SCAN in VASP, lined up by the atoms' potentials in each slab's middle, and followed to the interface along any field there.", "check_against_measurements": {"summary": "The valence offsets were compared with published measurements on 103 pairs, whatever face was measured, and the conduction offsets on 40, many of them derived from measured gaps. They were 0.91 and 0.93 eV off (root mean square). Half of the valence offsets were within 0.38 eV, but 19 missed by over 1 eV, and the worst by 3.9 eV. Sorted afterwards, those with a face that is said to be made neutral by a partly filled plane, or with a warning of a field, did no better than predicting no change, and those with a gap of over 6 eV were about 1.2 eV off. The work and the dipole are unchecked. About a fifth of the library was added after this comparison: most of its magnets, ordered alloys and semimetals, every crystal of over 24 atoms, and those with Pr, Nd or a noble gas.", "properties": {"valence offset": {"bar": "missed, with a mean error in a change of 0.92 eV, against a bar of 0.35 and 1.76 for predicting no change", "least_change_taken_as_resolved": "0.95 eV"}, "conduction offset": {"bar": "missed, with a mean error in a change of 0.70 eV, against a bar of 0.35 and 1.42 for predicting no change", "least_change_taken_as_resolved": "0.95 eV"}}}, "known_limit": "Our DFT code often warns that a k-mesh, which is shifted off Γ, lacks the crystal's symmetry. For 107 bulk crystals with that warning, the HSE06 gaps were within 0.1 eV of VASP's. Its effect on the slabs is untested.", "warnings": ["Nothing tests how far the two crystals would react in time, or whether this interface could be grown. Other faces, endings or oxygen contents can give very different values."], "substrate": {"formula": "KF", "space_group": "Fm-3m", "lattice_lengths_A": [5.277, 5.277, 5.277], "face": "(100)", "cells_in_the_ending": 1, "outer_planes_before_relaxing": "KF, KF at 2.6 Å", "on_the_relaxed_bare_face": "each element's outermost atom lies at a depth of 0.0 Å for K and 0.0 Å for F", "hse06_gap_eV": 8.4, "r2scan_rvv10_gap_without_spin_orbit_coupling_eV": 6.93, "spin_orbit_coupling_included": false, "bare_ionisation_energy_eV": 7.68, "bare_electron_affinity_eV": -0.72}, "film": {"formula": "TiO2", "space_group": "I4_1/amd", "lattice_lengths_A": [3.785, 3.785, 9.516], "face": "(112)", "cells_in_the_ending": 1, "outer_planes_before_relaxing": "O₂, Ti₂ at 1.0 Å, O₂ at 1.9 Å, O₂ at 2.3 Å", "on_the_relaxed_bare_face": "each element's outermost atom lies at a depth of 0.0 Å for O and 1.0 Å for Ti", "note": "The lattice lengths are the unstrained crystal's, and the bare levels the strained film's.", "hse06_gap_eV": 3.59, "r2scan_rvv10_gap_without_spin_orbit_coupling_eV": 2.48, "spin_orbit_coupling_included": false, "bare_ionisation_energy_eV": 8.69, "bare_electron_affinity_eV": 5.1}, "fit": "1 cell of TiO₂(112) on 2 of KF(100), with [11-1] along [001], in 27.8 Å² and 76 atoms; the film is strained by −1.4% and −3.4% in the plane and +2.7% along its normal", "values": {"valence_offset_eV": 0.06, "conduction_offset_eV": -4.75, "work_of_separation_J_per_m2": 0.36, "shortest_distance_across_A": 2.65, "interface_dipole_eV": 1.06, "alignment": "between types I and II, as the two valence edges are nearly level"}, "standard_errors": {}, "definitions": {"valence_offset_eV": "The film's valence edge less the substrate's.", "conduction_offset_eV": "The film's conduction edge less the substrate's.", "work_of_separation_J_per_m2": "The energy to part the interface into two relaxed slabs, with the film still strained.", "shortest_distance_across_A": "The shortest distance between an atom of the substrate and one of the film.", "interface_dipole_eV": "How far joining raises the film's levels against the substrate's, from where a common vacuum level puts them."}, "search": ["the learned potential PET-MAD, with D3's dispersion, relaxed 32 placings, and has a work of separation of 0.42 J/m² for this one", "KF ends, before relaxing and in one cell of its face, in KF, KF at 2.6 Å", "TiO₂ ends, before relaxing and in one cell of its face, in O₂, Ti₂ at 1.0 Å, O₂ at 1.9 Å, O₂ at 2.3 Å"], "other_endings": [], "bonding": "shortest distance across 2.65 Å (O–K, the film's atom first); contacts within 1.17 times their covalent radii and 0.7 Å of both atoms' shortest: O–K 7.2 per nm² at 2.65 Å", "structure": {"cell_A": [[3.731, 3.731, 0.0], [-3.731, 3.731, 0.0], [0.0, 0.0, 50.4]], "symbols": "K F K F K F K F K F K F K F K F K F K F K F K F K F K F O O Ti Ti O O O O Ti Ti O O O O Ti Ti O O O O Ti Ti O O O O Ti Ti O O O O Ti Ti O O O O Ti Ti O O O O Ti Ti O O", "substrate_atoms": 28, "positions_from_the_learned_potential_A": [[0.0, 7.46, 6.76], [-1.87, 5.6, 6.78], [-1.86, 5.6, 9.4], [0.0, 0.01, 9.39], [0.0, 0.0, 12.05], [1.87, 1.87, 12.05], [1.87, 1.87, 14.69], [0.0, 0.0, 14.69], [0.0, 0.0, 17.32], [1.87, 1.87, 17.32], [1.86, 1.87, 20.01], [-3.72, 3.72, 19.95], [-3.71, 3.72, 22.6], [1.83, 1.88, 22.62], [0.0, 3.73, 6.76], [1.87, 5.6, 6.78], [-1.86, 1.87, 9.4], [0.0, 3.74, 9.39], [0.0, 3.73, 12.05], [1.87, 5.6, 12.05], [-1.87, 1.87, 14.69], [0.0, 3.73, 14.69], [0.0, 3.73, 17.32], [-1.87, 1.87, 17.32], [1.87, 5.59, 20.0], [-0.0, 3.73, 19.94], [-0.01, 3.75, 22.6], [1.88, 5.56, 22.62], [2.2, 4.88, 43.64], [1.16, 2.18, 43.64], [-0.43, 2.16, 42.64], [2.17, 3.28, 42.64], [-0.18, 0.76, 41.58], [0.77, 3.54, 41.59], [-0.63, 5.8, 41.37], [-1.65, 3.09, 41.37], [0.47, 6.98, 40.3], [-0.47, 4.19, 40.3], [0.72, 5.41, 39.29], [-2.04, 4.44, 39.29], [0.24, 3.01, 38.92], [3.02, 3.96, 38.92], [1.37, 4.25, 37.92], [0.53, 1.36, 37.92], [1.64, 2.62, 36.9], [-1.1, 1.63, 36.91], [-2.51, 3.95, 36.54], [0.23, 4.93, 36.53], [-1.4, 5.21, 35.53], [-2.24, 2.32, 35.53], [-1.12, 3.59, 34.51], [-0.13, 6.33, 34.51], [2.19, 4.92, 34.15], [1.2, 2.17, 34.14], [-0.43, 2.45, 33.13], [2.46, 3.29, 33.13], [-0.15, 0.83, 32.11], [0.84, 3.57, 32.12], [-0.57, 5.89, 31.75], [-1.56, 3.14, 31.74], [-3.19, 3.42, 30.74], [-0.3, 4.26, 30.74], [0.84, 5.49, 29.73], [-1.96, 4.57, 29.74], [0.33, 3.09, 29.34], [3.11, 4.05, 29.34], [1.52, 4.31, 28.35], [0.59, 1.51, 28.35], [1.64, 2.72, 27.23], [-0.99, 1.63, 27.23], [-2.4, 4.01, 27.11], [0.29, 5.04, 27.1], [-1.09, 5.28, 26.01], [-2.17, 2.63, 26.02], [-1.08, 3.69, 25.04], [-0.04, 6.38, 25.04]], "relaxed_positions_A": [[0.0, 7.46, 6.76], [-1.87, 5.6, 6.78], [-1.86, 5.6, 9.4], [0.0, 0.01, 9.39], [0.0, 0.0, 12.05], [1.87, 1.87, 12.05], [1.87, 1.87, 14.69], [0.0, 0.0, 14.69], [0.0, 0.0, 17.32], [1.87, 1.87, 17.32], [1.86, 1.87, 19.98], [-3.72, 3.72, 19.97], [-3.71, 3.72, 22.58], [1.82, 1.89, 22.67], [0.0, 3.73, 6.76], [1.87, 5.6, 6.78], [-1.86, 1.87, 9.4], [0.0, 3.74, 9.39], [0.0, 3.73, 12.05], [1.87, 5.6, 12.05], [-1.87, 1.87, 14.69], [0.0, 3.73, 14.69], [0.0, 3.73, 17.32], [-1.87, 1.87, 17.32], [1.87, 5.59, 19.98], [-0.01, 3.73, 19.97], [-0.0, 3.75, 22.58], [1.89, 5.55, 22.67], [2.18, 4.86, 43.59], [1.14, 2.17, 43.59], [-0.45, 2.14, 42.59], [2.16, 3.27, 42.59], [-0.19, 0.74, 41.53], [0.75, 3.53, 41.54], [-0.64, 5.79, 41.32], [-1.66, 3.08, 41.32], [0.46, 6.97, 40.25], [-0.48, 4.18, 40.25], [0.71, 5.4, 39.24], [-2.05, 4.43, 39.24], [0.23, 3.0, 38.87], [3.01, 3.95, 38.87], [1.35, 4.23, 37.87], [0.51, 1.34, 37.87], [1.63, 2.61, 36.85], [-1.11, 1.62, 36.86], [-2.52, 3.94, 36.49], [0.22, 4.92, 36.48], [-1.41, 5.2, 35.48], [-2.25, 2.31, 35.48], [-1.14, 3.58, 34.46], [-0.15, 6.32, 34.46], [2.18, 4.9, 34.1], [1.19, 2.16, 34.09], [-0.44, 2.44, 33.08], [2.45, 3.28, 33.08], [-0.17, 0.81, 32.06], [0.82, 3.56, 32.07], [-0.58, 5.87, 31.7], [-1.57, 3.13, 31.69], [-3.2, 3.41, 30.68], [-0.31, 4.25, 30.69], [0.83, 5.49, 29.69], [-1.97, 4.55, 29.69], [0.33, 3.09, 29.3], [3.1, 4.05, 29.3], [1.51, 4.32, 28.3], [0.6, 1.5, 28.3], [1.63, 2.73, 27.18], [-0.99, 1.62, 27.18], [-2.4, 4.0, 27.07], [0.28, 5.05, 27.06], [-1.09, 5.3, 25.96], [-2.15, 2.63, 25.96], [-1.05, 3.69, 25.01], [-0.03, 6.41, 25.01]], "largest_force_eV_per_A": 0.055}, "run_times": ["structure search with the learned potential PET-MAD and D3 (76 atoms): 171 s on 16 vCPUs (AMD EPYC).", "r²SCAN+rVV10 potentials and edges of a bulk crystal in our DFT code, 2 runs (2 to 6 atoms): 5 to 7 s each on 16 vCPUs (AMD EPYC, Intel Xeon).", "HSE06 band edges of a bulk crystal in our DFT code, 2 runs (2 to 6 atoms): 5 to 8 s each on 16 vCPUs (AMD EPYC).", "r²SCAN+rVV10 relaxation of a slab in our DFT code, 3 runs (28 to 76 atoms): 55 to 341 s each on 16 vCPUs (Intel Xeon).", "r²SCAN+rVV10 single point of a slab in our DFT code, 3 runs (28 to 76 atoms): 8 to 89 s each on 16 vCPUs (AMD EPYC, Intel Xeon)."]}